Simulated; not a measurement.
{"reaction": "Ir(EtCp)(CO) + Si2H6 → Ir(EtCp)(SiH3)2(CO)", "what": "Oxidative addition in the gas: the metal inserts into the Si–SiH3 bond of Si2H6.", "abbreviations": {"EtCp": "ethylcyclopentadienyl, C7H9"}, "about": "One reaction of two uncharged molecules in the gas. The first is a precursor for atomic layer or chemical vapour deposition, a fragment of one or the product of its earlier exchanges, and the other a co-reactant, etchant, by-product or radical that it may meet. Such reactions run where doses overlap, and are only analogues of those on a surface. The reaction was listed by rule, so the same pair may react faster in another way, and its molecules may never have been made. Each is taken as a monomer, though some, such as BH3 and many of Al's, dimerise. Formulas show which atoms are joined, and no multiple bonds.", "method": {"program": "PySCF 2.15.1, in Gaussian basis sets with density fitting. Elements beyond Kr have scalar-relativistic core potentials, and lighter ones no relativity.", "search": "The learned potential OrbMol-v2 searched each molecule's shapes, conformers and spins. It sought the path from random guesses with the bonds half made, and by drawing the free molecules together, and followed each saddle down on both sides. Isomers of one complex are taken to interconvert freely.", "structures": "The lowest few forms of each molecule and the lowest path's saddles were relaxed in ωB97X-D3(BJ), in def2-TZVP with def2-SVP on C and H. So were that path's intermediates, and the reactants' complex and the deepest one where the potential binds them by over 34 kJ/mol, in one whole spin. That functional also gave the harmonic vibrations (by finite differences), the dipoles, the Mayer bond orders and the Hirshfeld charges, whose free atoms are spherical, spin-restricted Hartree–Fock ones.", "energies": "Single points on those structures in def2-TZVPD, with no counterpoise correction. ωB97M-V is the main method, and each molecule has the spin that is lowest in it. Open shells are unrestricted, and so is a singlet saddle, pair's complex or molecule with a partly filled d shell, where ωB97X-D3(BJ) finds that lower. Those states were tested for stability only in that functional, from which the others start. The d⁰ molecules of Cr, Ru and Os were tested too, unless a doubt says otherwise, but are taken as open shells only where all four functionals prefer that by 8 kJ/mol or more, since exact exchange favours it. Other singlet molecules are restricted and untested. r²SCAN has no exact exchange, and usually puts barriers too low. Spin–orbit coupling is left out, but for the levels of free O, OH and halogen atoms, which are from separate first-order PBE0 runs in our DFT code.", "thermal_terms": "Ideal gases at 1 bar, of rigid rotors with unscaled harmonic vibrations, each in one conformer. The entropy of modes under about 100 cm⁻¹ is damped by Grimme's formula. All the methods share these terms."}, "known_errors": ["Against measurements on small molecules, ωB97M-V missed three of our five marks. Its reaction enthalpies are off by 7 kJ/mol on average (8%) in 27 cases with no transition metal, which passed, and by 20 (24%) in 14 with one, which missed. Its 16 rates of abstraction are off threefold on average, which passed. Its 12 other rates are off twentyfold, and their changes between like cases by 106%, which missed. The worst are its only two of transition metals: Ti(NMe2)4 with NH3 is ten million times too slow, for no known reason, and Fe(CO)4 with H2, which changes spin, 20,000 times too fast. Its 20 activation energies are off by 7 kJ/mol (42%), which missed. In that order CCSD(T), which lacks that Ti case, is off by 6%, 16%, elevenfold, eightfold and 21%. Four more cases have no calculated rate. Nearly all the rates are of silanes and germanes, and none is of Mo, W, Ru, Rh or Ir, nor of an exchange between centres, a silylation, an addition to an oxo or a transfer of O.", "In 47 random cases with a rate, most of them small, a separate search from other random starts gave one over ten times higher in 1 (2%), by 300,000 times, and over ten times lower in 2.", "DFT refines only the potential's lowest saddle for a stage, unless that fails. "], "molecules": {"Ir(EtCp)(CO)": {"spin": "triplet", "other_spins_over_it_kJ_mol": {"singlet, as one determinant that mixes spins (⟨S²⟩ is 0.46 in ωB97M-V), so the pure spin's gap can be twice this": {"ωB97M-V": 6.8, "PW6B95-D3(BJ)": 3.1, "PBE0-D3(BJ)": 6.2, "r²SCAN-D4": 9.1}}, "charges_e": ["Ir +0.02"], "dipole_D": 3.22, "symmetry_number": 1}, "Si2H6": {"spin": "singlet", "reacting_bonds": ["Si–Si 2.33 Å, order 0.95"], "charges_e": ["Si +0.20"], "dipole_D": 0.0, "symmetry_number": 6}, "Ir(EtCp)(SiH3)2(CO)": {"spin": "singlet", "reacting_bonds": ["Ir–Si 2.35 Å, order 0.90", "Ir–Si 2.35 Å, order 0.88"], "charges_e": ["Ir +0.04"], "dipole_D": 5.02, "symmetry_number": 1}}, "the_parted_bond_in_the_product": "Si–Si 3.04 Å, order 0.12", "reaction_enthalpy_at_298_K_kJ_mol": {"ωB97M-V": -354.8, "PW6B95-D3(BJ)": -343.0, "PBE0-D3(BJ)": -347.0, "r²SCAN-D4": -335.6, "range": "19.2 kJ/mol, 6% of their mean size", "signs": "agree"}, "of_which_zero_point_kJ_mol": 13.0, "reaction_entropy_at_298_K_J_mol_K": -196.1, "ωB97M-V_reaction_free_energy_at_1_bar_kJ_mol": {"100 °C": -281.4, "200 °C": -261.6, "300 °C": -241.9, "400 °C": -222.3}, "paths": [{"whole_spin": "singlet", "tries": 336, "path": "None was found, which doesn't show that the reaction is slow."}, {"whole_spin": "triplet", "tries": 280, "path": "The lowest found, which DFT didn't confirm whole, so it has no rate. A lower one may exist.", "stages": [{"no_saddle_in_DFT": "The potential has one between the reactants' complex and the product. DFT converged one from it, but its descents didn't reach those minima.", "electronic_energy_of_the_potentials_saddle_over_the_free_reactants_kJ_mol": {"ωB97M-V": -15.8, "PW6B95-D3(BJ)": -27.7, "PBE0-D3(BJ)": -27.3, "r²SCAN-D4": -29.1, "range": "13.3 kJ/mol, 53% of their mean size", "signs": "agree"}}]}], "doubts": ["An open 5d shell has strong spin–orbit coupling, which is left out, and can move these energies by tens of kJ/mol."], "run_times": ["search over shapes, conformers and spins, with the learned potential OrbMol-v2, 2 runs (8 to 19 atoms): 16 to 243 s each on 4 vCPUs (AMD EPYC, Intel Xeon).", "ωB97X-D3(BJ) relaxations and vibrations, and single points in four functionals, in PySCF, 2 runs (19 to 27 atoms): 2,675 to 4,342 s each on 16 vCPUs (AMD EPYC).", "ωB97X-D3(BJ) relaxations and vibrations, and single points in four functionals, in PySCF (8 atoms): 60 s on 4 vCPUs (AMD EPYC).", "search over shapes, conformers and spins, with the learned potential OrbMol-v2 (27 atoms): 226 s on 16 vCPUs (AMD EPYC).", "search for a reaction's path, with the learned potential OrbMol-v2, 4 runs (27 atoms): 1,126 to 2,491 s each on 16 vCPUs (AMD EPYC, Intel Xeon).", "ωB97X-D3(BJ) saddle search and vibrations, and single points in four functionals, in PySCF (27 atoms): 41,502 s on 16 vCPUs (AMD EPYC).", "ωB97X-D3(BJ) relaxation of a complex, its vibrations, and single points in four functionals, in PySCF (27 atoms): 9,711 s on 16 vCPUs (Intel Xeon)."]}